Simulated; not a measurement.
{"material": "P4/mbm Hf₃Si₂(100) on Fd-3m La₂Zr₂O₇(110)", "family": "metals on semiconductors and insulators", "design": {"substrate": "La2Zr2O7", "film": "Hf3Si2", "fit": 1}, "method": "One abrupt interface between two stoichiometric slabs in vacuum, at 0 K, with the film strained to the substrate. Indices are on the axes of each space group's standard setting. Each crystal was relaxed beforehand in r²SCAN+rVV10 in VASP. The learned potential PET-MAD ranked its faces and endings, and with D3 chose the arrangement, and but for magnetic metals and some other magnets set the film's thinning and inner displacements and each slab's far face, which DFT holds as they are. r²SCAN+rVV10 in our DFT code (PAW, 480 eV, dipole correction) relaxed up to 6 Å on each side of the interface, and the same atoms of each slab alone, for up to three pairs of endings. The values are those of the pair with the highest work of separation less the cost of its two cuts, which is the potential's less what the bare slabs gain in DFT. Band edges are those of the unstrained bulk crystals in HSE06, plus any spin–orbit shift from r²SCAN in VASP, lined up by the atoms' potentials in each slab's middle, and followed to the interface along any field there.", "check_against_measurements": {"summary": "The barriers were compared with published measurements on 249 pairs, whatever face was measured and with a pair's two barriers related by its measured gap, and were 0.45 eV off for electrons and 0.53 for holes (root mean square), with the largest misses on wide gaps. Their differences between two substrates under one metal beat predicting none, though for electrons only narrowly without the gaps of over 5 eV, but those between two metals on one substrate didn't: they were 0.44 eV off against 0.38, though 70% of those measured at 0.2 eV or more had the right sign. The works were compared with those of 62 pairs, mostly from liquid drops on ceramics or glass and then raised by 28% (the median by which the solid metals' calculated surface energies exceed their liquids' measured surface tensions), and were 0.76 J/m² too high on average, most of all on nitrides, SiC and diamond, and their differences were worse than predicting none (1.04 against 0.54 J/m²). The dipole is unchecked. Where two metals' barriers were calculated to differ by 0.65 eV or more, the measured difference was typically a third of that, so a ranking of metals is the calculation's, and may not hold in real contacts. The 25 electron barriers that were calculated at 0.6 eV or less, with 1.5 eV or more for holes, were 0.5 eV too low on average. About a fifth of the library was added after this comparison: most of its magnets, ordered alloys and semimetals, every crystal of over 24 atoms, and those with Pr, Nd or a noble gas. Eleven electron barriers with those metals, seven of them Cr's, were then 0.77 eV off, or 0.43 without Cr on BN, which was 2.2 eV too low. Three more were stopped unfinished.", "properties": {"electron barrier": {"bar": "missed, with an error in a change of substrate of 0.63 eV, against a bar of 0.40 and 1.31 for predicting no change", "least_change_taken_as_resolved": "0.65 eV"}, "hole barrier": {"bar": "missed, with an error in a change of substrate of 0.80 eV, against a bar of 0.40 and 1.71 for predicting no change", "least_change_taken_as_resolved": "0.8 eV"}}, "failed": {"a barrier's change between two metals on one substrate": "an error of 0.44 eV, against a bar of 0.40 and 0.38 for predicting no change", "work of separation": "an error in a change of 1.04 J/m², against a bar of 0.45 and 0.54 for predicting no change"}}, "known_limit": "Against measurements of liquid metals on crystals with a gap, this method's works of separation did worse than predicting no change. They are those of ideal, clean faces, and can be many times the measured ones, above all on diamond, SiC and nitrides. Our DFT code often warns that a k-mesh, which is shifted off Γ, lacks the crystal's symmetry. For 107 bulk crystals with that warning, the HSE06 gaps were within 0.1 eV of VASP's. Its effect on the slabs is untested.", "warnings": ["Nothing tests how far the two crystals would react in time, or whether this interface could be grown. Other faces, endings or oxygen contents can give very different values."], "caution": "Some of these results are doubtful; see the notes after them.", "substrate": {"formula": "La2Zr2O7", "space_group": "Fd-3m", "lattice_lengths_A": [10.784, 10.784, 10.784], "face": "(110)", "cells_in_the_ending": 1, "outer_planes_before_relaxing": "O₂, LaZr at 0.3 Å, O₂ at 0.7 Å, La₂Zr₂O₆ at 2.2 Å (the cut goes through a plane of O₄, and leaves it partly filled, with O₂)", "on_the_relaxed_bare_face": "each element's outermost atom lies at a depth of 0.0 Å for O, 0.2 Å for La and 0.3 Å for Zr", "hse06_gap_eV": 5.55, "r2scan_rvv10_gap_without_spin_orbit_coupling_eV": 4.49, "spin_orbit_coupling_included": true, "bare_ionisation_energy_eV": 6.65, "bare_electron_affinity_eV": 1.1}, "film": {"formula": "Hf3Si2", "space_group": "P4/mbm", "lattice_lengths_A": [6.986, 6.986, 3.644], "face": "(100)", "cells_in_the_ending": 1, "outer_planes_before_relaxing": "Hf, Si at 0.9 Å, Hf at 1.2 Å, Hf at 2.3 Å", "on_the_relaxed_bare_face": "each element's outermost atom lies at a depth of 0.0 Å for Hf and 0.7 Å for Si", "note": "The lattice lengths are the unstrained crystal's, and the bare levels the strained film's.", "bare_work_function_eV": 3.43}, "fit": "6 cells of Hf₃Si₂(100) on 2 of La₂Zr₂O₇(110), with [001] along [1-10], in 164.5 Å² and 340 atoms; the film is strained by +4.6% and +2.9% in the plane and −1.8% along its normal", "values": {"electron_barrier_eV": 1.59, "hole_barrier_eV": 3.96, "work_of_separation_J_per_m2": 1.41, "shortest_distance_across_A": 1.95, "interface_dipole_eV": 0.74}, "standard_errors": {}, "definitions": {"electron_barrier_eV": "The substrate's conduction edge less the Fermi level.", "hole_barrier_eV": "The Fermi level less the substrate's valence edge.", "work_of_separation_J_per_m2": "The energy to part the interface into two relaxed slabs, with the film still strained.", "shortest_distance_across_A": "The shortest distance between an atom of the substrate and one of the film.", "interface_dipole_eV": "How far joining raises the film's levels against the substrate's, from where a common vacuum level puts them."}, "search": ["the learned potential PET-MAD, with D3's dispersion, relaxed 48 placings of 3 pairs of endings, and has a work of separation of 1.46 J/m² for this one", "La₂Zr₂O₇ ends, before relaxing and in one cell of its face, in O₂, LaZr at 0.3 Å, O₂ at 0.7 Å, La₂Zr₂O₆ at 2.2 Å (the cut goes through a plane of O₄, and leaves it partly filled, with O₂)", "Hf₃Si₂ ends, before relaxing and in one cell of its face, in Hf, Si at 0.9 Å, Hf at 1.2 Å, Hf at 2.3 Å"], "other_endings": ["in the same DFT with Hf₃Si₂ ending in Si, Hf at 0.3 Å, Hf at 1.4 Å, Si at 1.8 Å, which ranks 0.20 J/m² behind: electron barrier 1.70 eV, hole barrier 3.85 eV, dipole +1.43 eV and work of separation 1.22 J/m², with a bare work function of 4.23 eV for Hf₃Si₂ and Hf–O nearest across (its joined cell's furthest atom, of O, moved 0.85 Å)", "in the same DFT with Hf₃Si₂ ending in Hf, Si at 0.3 Å, Hf at 1.2 Å, Si at 2.1 Å, which ranks 0.23 J/m² behind: electron barrier 1.67 eV, hole barrier 3.87 eV, dipole +1.24 eV and work of separation 1.31 J/m², with a bare work function of 4.01 eV for Hf₃Si₂ and Hf–O nearest across (its joined cell's furthest atom, of O, moved 1.84 Å; less sure, for a rearranged joined cell)"], "bonding": "shortest distance across 1.95 Å (Hf–O, the film's atom first); contacts within 1.17 times their covalent radii and 0.7 Å of both atoms' shortest: Hf–O 2.4 per nm² at 1.95–1.98 Å, Si–La 1.2 per nm² at 3.47 Å, Hf–La 0.6 per nm² at 3.51 Å, Hf–Zr 0.6 per nm² at 3.55 Å", "structure": {"cell_A": [[7.625, 0.0, 0.0], [0.0, 21.567, 0.0], [0.0, 0.0, 48.0]], "symbols": "O O La Zr O O La La Zr Zr O O O O O O O O O O La La Zr Zr O O O O La La Zr Zr O O O O O O O O O O La La Zr Zr O O O O La La Zr Zr O O O O O O O O O O La La Zr Zr O O O O La La Zr Zr O O O O O O O O O O La La Zr Zr O O O O La La Zr Zr O O O O O O O O La Zr O O O O La Zr O O La La Zr Zr O O O O O O O O O O La La Zr Zr O O O O La La Zr Zr O O O O O O O O O O La La Zr Zr O O O O La La Zr Zr O O O O O O O O O O La La Zr Zr O O O O La La Zr Zr O O O O O O O O O O La La Zr Zr O O O O La La Zr Zr O O O O O O O O La Zr O O Si Hf Hf Si Hf Si Hf Hf Si Hf Si Hf Hf Si Hf Si Hf Hf Si Hf Si Hf Hf Si Hf Si Hf Hf Si Hf Si Hf Hf Si Hf Si Hf Hf Si Hf Si Hf Hf Si Hf Si Hf Hf Si Hf Si Hf Hf Si Hf Si Hf Hf Si Hf Si Hf Hf Si Hf Si Hf Hf Si Hf Si Hf Hf Si Hf Si Hf Hf Si Hf Si Hf Hf Si Hf Si Hf Hf Si Hf Si Hf Hf Si Hf Si Hf Hf Si Hf Si Hf Hf Si Hf Si Hf Hf Si Hf Si Hf Hf Si Hf Si Hf Hf Si Hf", "substrate_atoms": 220, "positions_from_the_learned_potential_A": [[5.93, 8.13, 7.01], [1.7, 8.14, 7.01], [3.81, 9.62, 7.24], [7.62, 9.26, 7.33], [1.49, 0.01, 7.56], [6.13, 0.01, 7.56], [1.93, 6.74, 9.01], [5.7, 6.74, 9.01], [1.81, 1.2, 9.18], [5.82, 1.2, 9.18], [3.81, 8.34, 9.05], [0.0, 5.55, 9.16], [0.0, 2.13, 9.1], [3.81, 0.68, 8.88], [0.0, 8.57, 9.17], [3.81, 5.23, 9.09], [1.6, 21.53, 10.7], [2.25, 2.71, 10.55], [5.37, 2.71, 10.55], [6.03, 21.53, 10.7], [7.62, 4.05, 10.85], [3.81, 9.31, 11.09], [7.62, 9.36, 11.08], [3.81, 4.12, 10.86], [6.03, 8.11, 11.34], [5.38, 5.39, 11.37], [2.24, 5.39, 11.36], [1.6, 8.11, 11.34], [5.72, 1.35, 12.9], [1.91, 1.35, 12.9], [5.72, 6.74, 12.9], [1.91, 6.74, 12.9], [0.0, 2.7, 12.9], [3.81, 0.0, 12.9], [3.81, 7.63, 12.9], [0.0, 5.85, 12.9], [3.81, 3.16, 12.9], [0.0, 10.32, 12.9], [5.39, 5.39, 14.48], [6.05, 8.09, 14.48], [1.58, 8.09, 14.48], [2.23, 5.39, 14.48], [3.81, 9.44, 14.8], [0.0, 4.04, 14.8], [3.81, 4.04, 14.8], [0.0, 9.44, 14.8], [2.23, 2.7, 15.13], [1.58, 0.0, 15.13], [6.05, 0.0, 15.13], [5.39, 2.7, 15.13], [1.91, 6.74, 16.71], [5.72, 6.74, 16.71], [1.91, 1.35, 16.71], [5.72, 1.35, 16.71], [3.81, 8.09, 16.71], [0.0, 5.39, 16.71], [0.0, 2.23, 16.71], [3.81, 0.46, 16.71], [0.0, 8.55, 16.71], [3.81, 4.93, 16.71], [1.58, 0.0, 18.29], [2.23, 2.7, 18.29], [5.39, 2.7, 18.29], [6.05, 0.0, 18.29], [0.0, 4.04, 18.62], [3.81, 9.44, 18.62], [0.0, 9.44, 18.62], [3.81, 4.04, 18.62], [6.05, 8.09, 18.94], [5.39, 5.39, 18.94], [2.23, 5.39, 18.94], [1.58, 8.09, 18.94], [5.72, 1.35, 20.52], [1.91, 1.35, 20.52], [5.72, 6.74, 20.52], [1.91, 6.74, 20.52], [0.0, 2.7, 20.52], [3.81, 0.0, 20.52], [3.81, 7.63, 20.52], [0.0, 5.85, 20.52], [3.81, 3.16, 20.52], [0.0, 10.32, 20.52], [5.35, 5.37, 22.04], [6.16, 8.03, 22.21], [1.47, 8.04, 22.21], [2.28, 5.37, 22.04], [3.81, 9.37, 22.4], [7.62, 4.1, 22.44], [3.81, 4.05, 22.47], [7.62, 9.49, 22.38], [2.18, 2.71, 22.73], [1.63, 21.56, 22.76], [5.99, 21.56, 22.76], [5.45, 2.72, 22.73], [2.0, 6.54, 24.31], [5.63, 6.54, 24.31], [1.81, 1.34, 24.21], [5.81, 1.34, 24.21], [3.81, 8.04, 24.28], [0.0, 5.5, 24.21], [0.0, 2.23, 24.38], [3.81, 1.2, 24.75], [7.62, 10.33, 24.36], [3.82, 4.97, 24.32], [1.52, 21.53, 25.69], [6.11, 21.53, 25.69], [3.81, 9.39, 26.19], [7.62, 9.43, 26.31], [6.09, 8.37, 25.78], [1.54, 8.37, 25.77], [5.93, 18.92, 7.01], [1.7, 18.92, 7.01], [3.81, 20.41, 7.24], [7.62, 20.04, 7.33], [1.49, 10.79, 7.56], [6.13, 10.79, 7.56], [1.93, 17.53, 9.01], [5.7, 17.53, 9.01], [1.81, 11.99, 9.18], [5.82, 11.98, 9.18], [3.81, 19.12, 9.05], [0.0, 16.33, 9.16], [0.0, 12.92, 9.1], [3.81, 11.46, 8.88], [0.0, 19.35, 9.17], [3.81, 16.01, 9.09], [1.6, 10.75, 10.7], [2.25, 13.49, 10.55], [5.37, 13.5, 10.55], [6.03, 10.75, 10.7], [7.62, 14.84, 10.85], [3.81, 20.1, 11.09], [7.62, 20.14, 11.08], [3.81, 14.9, 10.86], [6.03, 18.89, 11.34], [5.38, 16.17, 11.37], [2.24, 16.17, 11.36], [1.6, 18.89, 11.34], [5.72, 12.13, 12.9], [1.91, 12.13, 12.9], [5.72, 17.52, 12.9], [1.91, 17.52, 12.9], [0.0, 13.48, 12.9], [3.81, 10.78, 12.9], [3.81, 18.41, 12.9], [0.0, 16.64, 12.9], [3.81, 13.94, 12.9], [0.0, 21.11, 12.9], [5.39, 16.18, 14.48], [6.05, 18.87, 14.48], [1.58, 18.87, 14.48], [2.23, 16.18, 14.48], [3.81, 20.22, 14.8], [0.0, 14.83, 14.8], [3.81, 14.83, 14.8], [0.0, 20.22, 14.8], [2.23, 13.48, 15.13], [1.58, 10.78, 15.13], [6.05, 10.78, 15.13], [5.39, 13.48, 15.13], [1.91, 17.52, 16.71], [5.72, 17.52, 16.71], [1.91, 12.13, 16.71], [5.72, 12.13, 16.71], [3.81, 18.87, 16.71], [0.0, 16.18, 16.71], [0.0, 13.02, 16.71], [3.81, 11.25, 16.71], [0.0, 19.33, 16.71], [3.81, 15.71, 16.71], [1.58, 10.78, 18.29], [2.23, 13.48, 18.29], [5.39, 13.48, 18.29], [6.05, 10.78, 18.29], [0.0, 14.83, 18.62], [3.81, 20.22, 18.62], [0.0, 20.22, 18.62], [3.81, 14.83, 18.62], [6.05, 18.87, 18.94], [5.39, 16.18, 18.94], [2.23, 16.18, 18.94], [1.58, 18.87, 18.94], [5.72, 12.13, 20.52], [1.91, 12.13, 20.52], [5.72, 17.52, 20.52], [1.91, 17.52, 20.52], [0.0, 13.48, 20.52], [3.81, 10.78, 20.52], [3.81, 18.41, 20.52], [0.0, 16.64, 20.52], [3.81, 13.94, 20.52], [0.0, 21.11, 20.52], [5.38, 16.14, 22.07], [6.04, 18.9, 22.09], [1.58, 18.9, 22.09], [2.25, 16.14, 22.07], [3.82, 20.06, 22.29], [7.62, 14.78, 22.61], [3.81, 14.83, 22.57], [7.62, 20.18, 22.39], [2.28, 13.41, 22.99], [1.76, 10.75, 22.53], [5.87, 10.75, 22.53], [5.35, 13.42, 22.99], [1.95, 17.51, 24.29], [5.67, 17.51, 24.29], [1.73, 11.84, 24.22], [5.89, 11.84, 24.22], [3.81, 19.2, 24.38], [7.62, 16.33, 24.26], [7.62, 12.94, 24.3], [3.81, 11.11, 24.41], [7.62, 19.33, 24.29], [3.81, 16.01, 24.31], [1.73, 11.18, 26.29], [5.89, 11.18, 26.29], [3.81, 20.72, 26.15], [7.62, 20.25, 26.08], [5.84, 18.87, 26.39], [1.77, 18.87, 26.39], [5.72, 21.51, 40.99], [7.62, 1.79, 40.57], [7.62, 20.0, 39.7], [5.72, 3.42, 39.44], [5.72, 0.72, 38.44], [5.72, 19.59, 37.68], [7.62, 3.09, 37.33], [7.62, 21.03, 36.27], [5.72, 1.62, 35.93], [5.72, 18.71, 35.08], [5.72, 21.41, 34.23], [7.62, 1.98, 33.88], [7.62, 19.94, 32.89], [5.73, 3.44, 32.5], [5.72, 0.74, 31.65], [5.74, 19.6, 30.87], [7.62, 3.09, 30.4], [7.62, 21.04, 29.52], [5.66, 1.57, 29.03], [5.82, 18.62, 28.31], [5.72, 7.13, 40.99], [7.62, 8.98, 40.57], [7.62, 5.63, 39.7], [5.72, 10.61, 39.44], [5.72, 7.91, 38.44], [5.72, 5.21, 37.68], [7.62, 10.28, 37.33], [7.62, 6.65, 36.27], [5.72, 8.81, 35.93], [5.72, 4.33, 35.08], [5.72, 7.03, 34.23], [7.62, 9.17, 33.88], [7.62, 5.58, 32.83], [5.71, 10.62, 32.48], [5.72, 7.93, 31.61], [5.71, 5.23, 30.78], [7.62, 10.3, 30.4], [7.62, 6.66, 29.46], [5.72, 8.81, 29.01], [5.58, 4.24, 28.31], [5.72, 14.32, 40.99], [7.62, 16.17, 40.57], [7.62, 12.82, 39.7], [5.72, 17.8, 39.44], [5.72, 15.1, 38.44], [5.72, 12.4, 37.68], [7.62, 17.47, 37.33], [7.62, 13.84, 36.27], [5.72, 16.0, 35.93], [5.72, 11.52, 35.08], [5.72, 14.22, 34.23], [7.62, 16.36, 33.88], [7.62, 12.75, 32.87], [5.71, 17.81, 32.53], [5.7, 15.1, 31.69], [5.72, 12.44, 30.83], [7.62, 17.4, 30.54], [7.62, 13.93, 29.55], [5.71, 15.95, 29.14], [5.82, 11.64, 28.2], [1.9, 21.51, 40.99], [3.81, 1.79, 40.57], [3.81, 20.0, 39.7], [1.9, 3.42, 39.44], [1.9, 0.72, 38.44], [1.9, 19.59, 37.68], [3.81, 3.09, 37.33], [3.81, 21.03, 36.27], [1.91, 1.62, 35.93], [1.91, 18.71, 35.08], [1.9, 21.41, 34.23], [3.81, 1.98, 33.88], [3.81, 19.95, 32.88], [1.89, 3.44, 32.5], [1.89, 0.74, 31.65], [1.88, 19.6, 30.86], [3.81, 3.11, 30.47], [3.81, 21.0, 29.61], [1.96, 1.57, 29.03], [1.81, 18.61, 28.31], [1.9, 7.13, 40.99], [3.81, 8.98, 40.57], [3.81, 5.63, 39.7], [1.9, 10.61, 39.44], [1.9, 7.91, 38.44], [1.9, 5.21, 37.68], [3.81, 10.28, 37.33], [3.81, 6.65, 36.27], [1.91, 8.81, 35.93], [1.91, 4.33, 35.08], [1.9, 7.03, 34.23], [3.81, 9.17, 33.88], [3.81, 5.58, 32.84], [1.91, 10.62, 32.48], [1.89, 7.93, 31.61], [1.9, 5.23, 30.78], [3.81, 10.33, 30.37], [3.81, 6.69, 29.46], [1.9, 8.81, 29.01], [2.02, 4.24, 28.31], [1.9, 14.32, 40.99], [3.81, 16.17, 40.57], [3.81, 12.82, 39.7], [1.9, 17.8, 39.44], [1.9, 15.1, 38.44], [1.9, 12.4, 37.68], [3.81, 17.47, 37.33], [3.81, 13.84, 36.27], [1.91, 16.0, 35.93], [1.91, 11.52, 35.08], [1.9, 14.22, 34.23], [3.81, 16.36, 33.88], [3.81, 12.75, 32.86], [1.91, 17.81, 32.53], [1.92, 15.1, 31.69], [1.9, 12.44, 30.83], [3.81, 17.44, 30.5], [3.81, 13.89, 29.53], [1.91, 15.95, 29.14], [1.8, 11.64, 28.2]], "relaxed_positions_A": [[5.93, 8.13, 7.01], [1.7, 8.14, 7.01], [3.81, 9.62, 7.24], [7.62, 9.26, 7.33], [1.49, 0.01, 7.56], [6.13, 0.01, 7.56], [1.93, 6.74, 9.01], [5.7, 6.74, 9.01], [1.81, 1.2, 9.18], [5.82, 1.2, 9.18], [3.81, 8.34, 9.05], [0.0, 5.55, 9.16], [0.0, 2.13, 9.1], [3.81, 0.68, 8.88], [0.0, 8.57, 9.17], [3.81, 5.23, 9.09], [1.6, 21.53, 10.7], [2.25, 2.71, 10.55], [5.37, 2.71, 10.55], [6.03, 21.53, 10.7], [7.62, 4.05, 10.85], [3.81, 9.31, 11.09], [7.62, 9.36, 11.08], [3.81, 4.12, 10.86], [6.03, 8.11, 11.34], [5.38, 5.39, 11.37], [2.24, 5.39, 11.36], [1.6, 8.11, 11.34], [5.72, 1.35, 12.9], [1.91, 1.35, 12.9], [5.72, 6.74, 12.9], [1.91, 6.74, 12.9], [0.0, 2.7, 12.9], [3.81, 0.0, 12.9], [3.81, 7.63, 12.9], [0.0, 5.85, 12.9], [3.81, 3.16, 12.9], [0.0, 10.32, 12.9], [5.39, 5.39, 14.48], [6.05, 8.09, 14.48], [1.58, 8.09, 14.48], [2.23, 5.39, 14.48], [3.81, 9.44, 14.8], [0.0, 4.04, 14.8], [3.81, 4.04, 14.8], [0.0, 9.44, 14.8], [2.23, 2.7, 15.13], [1.58, 0.0, 15.13], [6.05, 0.0, 15.13], [5.39, 2.7, 15.13], [1.91, 6.74, 16.71], [5.72, 6.74, 16.71], [1.91, 1.35, 16.71], [5.72, 1.35, 16.71], [3.81, 8.09, 16.71], [0.0, 5.39, 16.71], [0.0, 2.23, 16.71], [3.81, 0.46, 16.71], [0.0, 8.55, 16.71], [3.81, 4.93, 16.71], [1.58, 0.0, 18.29], [2.23, 2.7, 18.29], [5.39, 2.7, 18.29], [6.05, 0.0, 18.29], [0.0, 4.04, 18.62], [3.81, 9.44, 18.62], [0.0, 9.44, 18.62], [3.81, 4.04, 18.62], [6.05, 8.09, 18.94], [5.39, 5.39, 18.94], [2.23, 5.39, 18.94], [1.58, 8.09, 18.94], [5.72, 1.35, 20.52], [1.91, 1.35, 20.52], [5.72, 6.74, 20.52], [1.91, 6.74, 20.52], [0.0, 2.7, 20.52], [3.81, 0.0, 20.52], [3.81, 7.63, 20.52], [0.0, 5.85, 20.52], [3.81, 3.16, 20.52], [0.0, 10.32, 20.52], [5.35, 5.38, 22.05], [6.16, 8.04, 22.2], [1.47, 8.04, 22.2], [2.28, 5.38, 22.05], [3.81, 9.37, 22.42], [7.63, 4.09, 22.46], [3.81, 4.05, 22.48], [7.63, 9.49, 22.38], [2.17, 2.71, 22.7], [1.64, 21.56, 22.74], [5.99, 21.56, 22.74], [5.46, 2.71, 22.7], [2.0, 6.54, 24.35], [5.63, 6.54, 24.35], [1.82, 1.34, 24.19], [5.81, 1.34, 24.19], [3.81, 8.03, 24.3], [0.0, 5.48, 24.24], [-0.0, 2.23, 24.38], [3.81, 1.16, 24.68], [7.62, 10.35, 24.35], [3.81, 4.94, 24.33], [1.53, 21.52, 25.66], [6.1, 21.52, 25.66], [3.81, 9.38, 26.22], [7.62, 9.48, 26.29], [6.1, 8.39, 25.76], [1.53, 8.39, 25.75], [5.93, 18.92, 7.01], [1.7, 18.92, 7.01], [3.81, 20.41, 7.24], [7.62, 20.04, 7.33], [1.49, 10.79, 7.56], [6.13, 10.79, 7.56], [1.93, 17.53, 9.01], [5.7, 17.53, 9.01], [1.81, 11.99, 9.18], [5.82, 11.98, 9.18], [3.81, 19.12, 9.05], [0.0, 16.33, 9.16], [0.0, 12.92, 9.1], [3.81, 11.46, 8.88], [0.0, 19.35, 9.17], [3.81, 16.01, 9.09], [1.6, 10.75, 10.7], [2.25, 13.49, 10.55], [5.37, 13.5, 10.55], [6.03, 10.75, 10.7], [7.62, 14.84, 10.85], [3.81, 20.1, 11.09], [7.62, 20.14, 11.08], [3.81, 14.9, 10.86], [6.03, 18.89, 11.34], [5.38, 16.17, 11.37], [2.24, 16.17, 11.36], [1.6, 18.89, 11.34], [5.72, 12.13, 12.9], [1.91, 12.13, 12.9], [5.72, 17.52, 12.9], [1.91, 17.52, 12.9], [0.0, 13.48, 12.9], [3.81, 10.78, 12.9], [3.81, 18.41, 12.9], [0.0, 16.64, 12.9], [3.81, 13.94, 12.9], [0.0, 21.11, 12.9], [5.39, 16.18, 14.48], [6.05, 18.87, 14.48], [1.58, 18.87, 14.48], [2.23, 16.18, 14.48], [3.81, 20.22, 14.8], [0.0, 14.83, 14.8], [3.81, 14.83, 14.8], [0.0, 20.22, 14.8], [2.23, 13.48, 15.13], [1.58, 10.78, 15.13], [6.05, 10.78, 15.13], [5.39, 13.48, 15.13], [1.91, 17.52, 16.71], [5.72, 17.52, 16.71], [1.91, 12.13, 16.71], [5.72, 12.13, 16.71], [3.81, 18.87, 16.71], [0.0, 16.18, 16.71], [0.0, 13.02, 16.71], [3.81, 11.25, 16.71], [0.0, 19.33, 16.71], [3.81, 15.71, 16.71], [1.58, 10.78, 18.29], [2.23, 13.48, 18.29], [5.39, 13.48, 18.29], [6.05, 10.78, 18.29], [0.0, 14.83, 18.62], [3.81, 20.22, 18.62], [0.0, 20.22, 18.62], [3.81, 14.83, 18.62], [6.05, 18.87, 18.94], [5.39, 16.18, 18.94], [2.23, 16.18, 18.94], [1.58, 18.87, 18.94], [5.72, 12.13, 20.52], [1.91, 12.13, 20.52], [5.72, 17.52, 20.52], [1.91, 17.52, 20.52], [0.0, 13.48, 20.52], [3.81, 10.78, 20.52], [3.81, 18.41, 20.52], [0.0, 16.64, 20.52], [3.81, 13.94, 20.52], [0.0, 21.11, 20.52], [5.39, 16.14, 22.07], [6.04, 18.89, 22.09], [1.58, 18.89, 22.09], [2.24, 16.14, 22.07], [3.81, 20.07, 22.31], [7.62, 14.79, 22.6], [3.81, 14.84, 22.58], [7.63, 20.17, 22.39], [2.28, 13.42, 22.98], [1.75, 10.76, 22.53], [5.87, 10.76, 22.53], [5.35, 13.42, 22.98], [1.94, 17.5, 24.33], [5.68, 17.5, 24.33], [1.74, 11.86, 24.22], [5.89, 11.86, 24.22], [3.81, 19.16, 24.38], [7.63, 16.33, 24.25], [7.62, 12.95, 24.28], [3.81, 11.1, 24.43], [7.62, 19.33, 24.28], [3.81, 16.02, 24.3], [1.69, 11.21, 26.29], [5.93, 11.21, 26.29], [3.81, 20.68, 26.15], [7.62, 20.26, 26.07], [5.91, 18.85, 26.41], [1.72, 18.85, 26.41], [5.72, 21.53, 41.07], [7.62, 1.81, 40.65], [7.62, 20.02, 39.79], [5.72, 3.44, 39.52], [5.71, 0.74, 38.53], [5.72, 19.61, 37.76], [7.62, 3.11, 37.41], [7.62, 21.05, 36.35], [5.72, 1.64, 36.01], [5.72, 18.73, 35.16], [5.72, 21.43, 34.31], [7.62, 2.0, 33.96], [7.62, 19.96, 32.95], [5.73, 3.44, 32.58], [5.73, 0.75, 31.71], [5.75, 19.62, 30.9], [7.62, 3.13, 30.48], [7.62, 21.12, 29.51], [5.67, 1.63, 29.13], [5.87, 18.65, 28.35], [5.72, 7.15, 41.07], [7.62, 9.0, 40.65], [7.62, 5.65, 39.79], [5.72, 10.63, 39.52], [5.71, 7.93, 38.53], [5.72, 5.23, 37.76], [7.62, 10.3, 37.41], [7.62, 6.67, 36.35], [5.72, 8.83, 36.01], [5.72, 4.35, 35.16], [5.72, 7.05, 34.31], [7.62, 9.19, 33.96], [7.62, 5.6, 32.89], [5.71, 10.63, 32.55], [5.73, 7.95, 31.67], [5.71, 5.24, 30.84], [7.62, 10.32, 30.47], [7.62, 6.65, 29.47], [5.71, 8.85, 29.07], [5.59, 4.29, 28.37], [5.72, 14.34, 41.07], [7.62, 16.19, 40.65], [7.62, 12.84, 39.79], [5.72, 17.82, 39.52], [5.71, 15.12, 38.53], [5.72, 12.42, 37.76], [7.62, 17.49, 37.41], [7.62, 13.86, 36.35], [5.72, 16.02, 36.01], [5.72, 11.54, 35.16], [5.72, 14.24, 34.31], [7.62, 16.38, 33.96], [7.62, 12.77, 32.91], [5.71, 17.82, 32.6], [5.69, 15.12, 31.75], [5.72, 12.45, 30.85], [7.62, 17.42, 30.6], [7.62, 13.99, 29.55], [5.71, 16.0, 29.19], [5.87, 11.62, 28.23], [1.9, 21.53, 41.07], [3.81, 1.81, 40.65], [3.81, 20.02, 39.79], [1.9, 3.44, 39.52], [1.9, 0.74, 38.53], [1.9, 19.61, 37.76], [3.81, 3.11, 37.41], [3.81, 21.05, 36.35], [1.9, 1.64, 36.01], [1.91, 18.73, 35.16], [1.9, 21.43, 34.31], [3.81, 2.0, 33.96], [3.81, 19.97, 32.92], [1.89, 3.44, 32.58], [1.89, 0.75, 31.71], [1.87, 19.62, 30.9], [3.81, 3.13, 30.54], [3.81, 21.05, 29.64], [1.95, 1.63, 29.13], [1.75, 18.65, 28.35], [1.9, 7.15, 41.07], [3.81, 9.0, 40.65], [3.81, 5.65, 39.79], [1.9, 10.63, 39.52], [1.9, 7.93, 38.53], [1.9, 5.23, 37.76], [3.81, 10.3, 37.41], [3.81, 6.67, 36.35], [1.9, 8.83, 36.01], [1.91, 4.35, 35.16], [1.9, 7.05, 34.31], [3.81, 9.19, 33.96], [3.81, 5.6, 32.9], [1.91, 10.63, 32.55], [1.89, 7.95, 31.67], [1.91, 5.24, 30.84], [3.81, 10.33, 30.46], [3.81, 6.7, 29.49], [1.91, 8.85, 29.07], [2.03, 4.29, 28.37], [1.9, 14.34, 41.07], [3.81, 16.19, 40.65], [3.81, 12.84, 39.79], [1.9, 17.82, 39.52], [1.9, 15.12, 38.53], [1.9, 12.42, 37.76], [3.81, 17.49, 37.41], [3.81, 13.86, 36.35], [1.9, 16.02, 36.01], [1.91, 11.54, 35.16], [1.9, 14.24, 34.31], [3.81, 16.38, 33.96], [3.81, 12.77, 32.9], [1.91, 17.82, 32.6], [1.93, 15.12, 31.75], [1.9, 12.45, 30.85], [3.81, 17.47, 30.56], [3.81, 13.95, 29.53], [1.91, 16.0, 29.19], [1.76, 11.62, 28.23]], "largest_force_eV_per_A": 0.076}, "notes_on_the_results": {"warnings": ["La₂Zr₂O₇'s bare levels, and so the dipole, are those of its partly filled plane, and may be far from a real surface's. So may the line-up, where the crystals hardly bond.", "The joined cell has rearranged, moving an atom of O in La₂Zr₂O₇ by 1.8 Å, and another search could end elsewhere."]}, "run_times": ["structure search with the learned potential PET-MAD and D3 (340 atoms): 1,022 s on 16 vCPUs (AMD EPYC).", "r²SCAN+rVV10 potentials and edges of a bulk crystal in our DFT code (22 atoms): 9 s on 16 vCPUs (AMD EPYC).", "HSE06 band edges of a bulk crystal in our DFT code (22 atoms): 13 s on 60 vCPUs (AMD EPYC).", "r²SCAN+rVV10 relaxation of a slab in our DFT code, 3 runs (340 atoms): 1,648 to 2,734 s each on 60 vCPUs (AMD EPYC, Intel Xeon).", "r²SCAN+rVV10 single point of a slab in our DFT code, 3 runs (340 atoms): 566 to 630 s each on 60 vCPUs (AMD EPYC).", "r²SCAN+rVV10 relaxation of a slab in our DFT code, 4 runs (120 to 220 atoms): 159 to 436 s each on 16 vCPUs (Intel Xeon).", "r²SCAN+rVV10 single point of a slab in our DFT code, 4 runs (120 to 220 atoms): 173 to 643 s each on 16 vCPUs (Intel Xeon)."]}